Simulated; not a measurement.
{"formula": "La2S6O21", "space_group": "P-1", "property": "Bader charges", "method": {"name": "r²SCAN, with Bader's analysis of the density", "program": "our DFT code", "known_error": "In our tests on over 100 crystals, our DFT code's and VASP's mean charges of an element differed by 0.01 e in the median, and by about 0.3 e at most, in perchlorates, where our DFT code's match a calculation with all the electrons."}, "notes": ["Sites are numbered by element in the order of the structure's list, and are given only where an element's atoms differ by 0.05 e or more.", "A Bader charge is not an oxidation state: in a salt it's usually smaller, and in an alloy it also counts how the atoms share the space.", "Our own script averages the atoms' charges, and gives any maximum of the density on a bond between two like atoms of a non-metal or metalloid to those atoms.", "The remaining notes are on the crystal's structure and ground state.", "The gap in r²SCAN is typically 20 to 30% too narrow, by our tests."], "structure": {"cell": {"a": 6.745, "b": 10.611, "c": 11.671, "alpha": 91.4, "beta": 97.29, "gamma": 95.63}, "sites": [["La", "2i", 0.1085, 0.0968, 0.2622], ["La", "2i", 0.3224, 0.4115, 0.7239], ["S", "2i", 0.0929, 0.8157, 0.4531], ["S", "2i", 0.146, 0.4452, 0.2331], ["S", "2i", 0.1829, 0.1643, 0.9381], ["S", "2i", 0.1947, 0.6725, 0.9121], ["S", "2i", 0.4215, 0.076, 0.7772], ["S", "2i", 0.4591, 0.7016, 0.542], ["O", "2i", -0.0102, 0.917, 0.1171], ["O", "2i", -0.0068, 0.4997, 0.6998], ["O", "2i", 0.0324, 0.4164, 0.1061], ["O", "2i", 0.0452, 0.81, 0.5701], ["O", "2i", 0.0614, 0.2466, 0.6326], ["O", "2i", 0.1682, 0.9407, 0.4203], ["O", "2i", 0.166, 0.7772, 0.8354], ["O", "2i", 0.2051, 0.1683, 0.0623], ["O", "2i", 0.2077, 0.2883, 0.8886], ["O", "2i", 0.2054, 0.3259, 0.2773], ["O", "2i", 0.2212, 0.7029, 0.0324], ["O", "2i", 0.2389, 0.0105, 0.716], ["O", "2i", 0.2729, 0.7275, 0.4435], ["O", "2i", 0.3173, 0.5326, 0.2162], ["O", "2i", 0.3284, 0.5854, 0.8731], ["O", "2i", 0.3793, 0.0942, 0.9116], ["O", "2i", 0.3679, 0.6214, 0.6235], ["O", "2i", 0.4219, 0.3653, 0.5301], ["O", "2i", 0.4097, -0.0022, 0.2095], ["O", "2i", 0.4481, 0.1765, 0.4115], ["O", "2i", 0.469, 0.2024, 0.7377]], "relaxed_in": "r²SCAN", "starting_structure": "a guess, made by putting other elements into another crystal's structure, and relaxing or resizing it with learned potentials"}, "values": {"mean_charges_e": {"La": 2.43, "S": 4.02, "O": -1.38}, "charges_of_unlike_sites_e": {"S1": 4.06, "S2": 4.08, "S3": 4.02, "S4": 3.93, "S5": 4.03, "S6": 4.02, "O1": -1.4, "O2": -1.41, "O3": -1.26, "O4": -1.4, "O5": -1.41, "O6": -1.4, "O7": -1.4, "O8": -1.4, "O9": -1.4, "O10": -1.41, "O11": -1.35, "O12": -1.4, "O13": -1.3, "O14": -1.4, "O15": -1.4, "O16": -1.27, "O17": -1.4, "O18": -1.41, "O19": -1.4, "O20": -1.39, "O21": -1.4}, "mean_basin_volumes_Å3": {"La": 18.0, "S": 3.7, "O": 16.1}}, "ground_state": {"method": "r²SCAN", "program": "our DFT code", "energy_above_hull_meV_per_atom": 0, "magnetic_order": "none"}, "notes_on_the_results": {"notes": ["The basins leave out 4% of the cell, where the density is under 0.001 electrons per bohr³."]}, "run_times": {"this_property": ["Our DFT code, r²SCAN single point with Bader charges (58 atoms, 54 k-points): 73 s on 16 vCPUs (AMD EPYC)."]}}